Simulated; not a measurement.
{"material": "Fm-3m VN(100) on Pa-3 MgSe₂(100)", "family": "metals on semiconductors and insulators", "design": {"substrate": "MgSe2", "film": "VN", "fit": 1}, "method": "One abrupt interface between two stoichiometric slabs in vacuum, at 0 K, with the film strained to the substrate. Indices are on the axes of each space group's standard setting. Each crystal was relaxed beforehand in r²SCAN+rVV10 in VASP. The learned potential PET-MAD ranked its faces and endings, and with D3 chose the arrangement, and but for magnetic metals and some other magnets set the film's thinning and inner displacements and each slab's far face, which DFT holds as they are. r²SCAN+rVV10 in our DFT code (PAW, 480 eV, dipole correction) relaxed up to 6 Å on each side of the interface, and the same atoms of each slab alone, for up to three pairs of endings. The values are those of the pair with the highest work of separation less the cost of its two cuts, which is the potential's less what the bare slabs gain in DFT. Band edges are those of the unstrained bulk crystals in HSE06, plus any spin–orbit shift from r²SCAN in VASP, lined up by the atoms' potentials in each slab's middle, and followed to the interface along any field there.", "check_against_measurements": {"summary": "The barriers were compared with published measurements on 249 pairs, whatever face was measured and with a pair's two barriers related by its measured gap, and were 0.45 eV off for electrons and 0.53 for holes (root mean square), with the largest misses on wide gaps. Their differences between two substrates under one metal beat predicting none, though for electrons only narrowly without the gaps of over 5 eV, but those between two metals on one substrate didn't: they were 0.44 eV off against 0.38, though 70% of those measured at 0.2 eV or more had the right sign. The works were compared with those of 62 pairs, mostly from liquid drops on ceramics or glass and then raised by 28% (the median by which the solid metals' calculated surface energies exceed their liquids' measured surface tensions), and were 0.76 J/m² too high on average, most of all on nitrides, SiC and diamond, and their differences were worse than predicting none (1.04 against 0.54 J/m²). The dipole is unchecked. Where two metals' barriers were calculated to differ by 0.65 eV or more, the measured difference was typically a third of that, so a ranking of metals is the calculation's, and may not hold in real contacts. The 25 electron barriers that were calculated at 0.6 eV or less, with 1.5 eV or more for holes, were 0.5 eV too low on average. About a fifth of the library was added after this comparison: most of its magnets, ordered alloys and semimetals, every crystal of over 24 atoms, and those with Pr, Nd or a noble gas. Eleven electron barriers with those metals, seven of them Cr's, were then 0.77 eV off, or 0.43 without Cr on BN, which was 2.2 eV too low. Three more were stopped unfinished.", "properties": {"electron barrier": {"bar": "missed, with an error in a change of substrate of 0.63 eV, against a bar of 0.40 and 1.31 for predicting no change", "least_change_taken_as_resolved": "0.65 eV"}, "hole barrier": {"bar": "missed, with an error in a change of substrate of 0.80 eV, against a bar of 0.40 and 1.71 for predicting no change", "least_change_taken_as_resolved": "0.8 eV"}}, "failed": {"a barrier's change between two metals on one substrate": "an error of 0.44 eV, against a bar of 0.40 and 0.38 for predicting no change", "work of separation": "an error in a change of 1.04 J/m², against a bar of 0.45 and 0.54 for predicting no change"}}, "known_limit": "Against measurements of liquid metals on crystals with a gap, this method's works of separation did worse than predicting no change. They are those of ideal, clean faces, and can be many times the measured ones, above all on diamond, SiC and nitrides.", "warnings": ["VN is taken to have no magnetic order, and so has no spin here, whether or not r²SCAN would give it a moment.", "Nothing tests how far the two crystals would react in time, or whether this interface could be grown. Other faces, endings or oxygen contents can give very different values."], "substrate": {"formula": "MgSe2", "space_group": "Pa-3", "lattice_lengths_A": [6.441, 6.441, 6.441], "face": "(100)", "cells_in_the_ending": 1, "outer_planes_before_relaxing": "Se₂, Mg₂ at 0.7 Å, Se₂ at 1.4 Å", "on_the_relaxed_bare_face": "each element's outermost atom lies at a depth of 0.0 Å for Se and 0.9 Å for Mg", "hse06_gap_eV": 2.67, "r2scan_rvv10_gap_without_spin_orbit_coupling_eV": 2.09, "spin_orbit_coupling_included": true, "bare_ionisation_energy_eV": 5.95, "bare_electron_affinity_eV": 3.29}, "film": {"formula": "VN", "space_group": "Fm-3m", "lattice_lengths_A": [4.099, 4.099, 4.099], "face": "(100)", "cells_in_the_ending": 1, "outer_planes_before_relaxing": "VN, VN at 2.0 Å", "on_the_relaxed_bare_face": "each element's outermost atom lies at a depth of 0.0 Å for N and 0.3 Å for V", "note": "The lattice lengths are the unstrained crystal's, and the bare levels the strained film's.", "bare_work_function_eV": 3.74}, "fit": "5 cells of VN(100) on 1 of MgSe₂(100), with [031] along [010], in 41.5 Å² and 96 atoms; the film is strained by −0.6% and −0.6% in the plane and +0.6% along its normal", "values": {"electron_barrier_eV": 0.76, "hole_barrier_eV": 1.9, "work_of_separation_J_per_m2": 0.73, "shortest_distance_across_A": 2.6, "interface_dipole_eV": -0.31}, "standard_errors": {}, "definitions": {"electron_barrier_eV": "The substrate's conduction edge less the Fermi level.", "hole_barrier_eV": "The Fermi level less the substrate's valence edge.", "work_of_separation_J_per_m2": "The energy to part the interface into two relaxed slabs, with the film still strained.", "shortest_distance_across_A": "The shortest distance between an atom of the substrate and one of the film.", "interface_dipole_eV": "How far joining raises the film's levels against the substrate's, from where a common vacuum level puts them."}, "search": ["the learned potential PET-MAD, with D3's dispersion, relaxed 32 placings, and has a work of separation of 0.99 J/m² for this one", "MgSe₂ ends, before relaxing and in one cell of its face, in Se₂, Mg₂ at 0.7 Å, Se₂ at 1.4 Å", "VN ends, before relaxing and in one cell of its face, in VN, VN at 2.0 Å"], "other_endings": [], "bonding": "shortest distance across 2.60 Å (V–Se, the film's atom first); contacts within 1.17 times their covalent radii and 0.7 Å of both atoms' shortest: V–Se 4.8 per nm² at 2.60–2.63 Å", "structure": {"cell_A": [[6.441, 0.0, 0.0], [0.0, 6.441, 0.0], [0.0, 0.0, 44.8]], "symbols": "Se Se Mg Mg Se Se Se Se Mg Mg Se Se Se Se Mg Mg Se Se Se Se Mg Mg Se Se Se Se Mg Mg Se Se Se Se Mg Mg Se Se V N V N V N V N V N V N V N V N V N V N V N V N V N V N V N V N V N V N V N V N V N V N V N V N V N V N V N V N V N V N", "substrate_atoms": 36, "positions_from_the_learned_potential_A": [[3.93, 4.03, 7.17], [5.73, 0.81, 7.18], [6.32, 3.25, 8.1], [3.34, 0.03, 8.1], [2.53, 2.61, 8.49], [0.69, 5.83, 8.5], [3.93, 5.73, 10.53], [5.73, 2.51, 10.53], [0.03, 6.42, 11.12], [3.18, 3.2, 11.12], [2.53, 0.69, 11.85], [0.69, 3.91, 11.85], [3.91, 3.91, 13.7], [5.76, 0.69, 13.7], [0.0, 3.22, 14.38], [3.22, 0.0, 14.38], [2.53, 2.53, 15.07], [0.69, 5.76, 15.07], [3.91, 5.76, 16.92], [5.76, 2.53, 16.92], [0.0, 0.0, 17.6], [3.22, 3.22, 17.6], [2.53, 0.69, 18.29], [0.69, 3.91, 18.29], [3.91, 3.92, 20.14], [5.74, 0.7, 20.15], [6.42, 3.22, 20.77], [3.23, 6.44, 20.79], [2.52, 2.53, 21.46], [0.69, 5.74, 21.47], [3.87, 5.82, 23.54], [5.73, 2.61, 23.46], [6.42, 0.05, 23.85], [3.18, 3.28, 23.87], [2.37, 0.87, 24.69], [0.77, 4.0, 24.74], [2.98, 2.7, 37.37], [4.92, 2.06, 37.63], [3.63, 4.63, 35.57], [2.99, 2.7, 35.45], [2.98, 2.7, 33.41], [3.63, 4.63, 33.41], [3.52, 4.74, 31.47], [2.85, 2.83, 31.34], [2.79, 2.78, 29.15], [3.56, 4.73, 29.35], [3.57, 4.86, 27.44], [2.93, 2.88, 27.22], [4.27, 0.12, 37.37], [6.21, 5.92, 37.63], [4.92, 2.05, 35.57], [4.27, 0.12, 35.45], [4.27, 0.12, 33.41], [4.91, 2.06, 33.41], [4.75, 2.31, 31.49], [4.17, 0.27, 31.36], [4.11, 0.26, 29.23], [4.77, 2.19, 29.36], [4.86, 2.18, 27.43], [4.23, 0.29, 27.15], [0.41, 1.41, 37.37], [2.34, 0.77, 37.63], [1.05, 3.34, 35.57], [0.41, 1.41, 35.45], [0.41, 1.41, 33.41], [1.05, 3.35, 33.41], [0.97, 3.59, 31.48], [0.27, 1.62, 31.33], [0.29, 1.65, 29.18], [0.99, 3.55, 29.33], [0.83, 3.45, 27.29], [0.33, 1.56, 27.14], [1.69, 5.28, 37.37], [3.63, 4.63, 37.63], [2.34, 0.76, 35.57], [1.7, 5.27, 35.45], [1.69, 5.28, 33.41], [2.34, 0.77, 33.41], [2.13, 0.93, 31.49], [1.61, 5.45, 31.34], [1.72, 5.5, 29.19], [2.2, 0.94, 29.34], [2.38, 0.86, 27.27], [1.6, 5.43, 27.24], [5.56, 3.99, 37.37], [1.05, 3.35, 37.63], [6.2, 5.92, 35.57], [5.56, 3.99, 35.45], [5.56, 3.99, 33.41], [6.2, 5.92, 33.41], [6.13, 6.15, 31.47], [5.47, 4.17, 31.35], [5.54, 4.04, 29.23], [6.12, 6.08, 29.34], [6.06, 6.16, 27.46], [5.43, 4.16, 27.25]], "relaxed_positions_A": [[3.93, 4.03, 7.17], [5.73, 0.81, 7.18], [6.32, 3.25, 8.1], [3.34, 0.03, 8.1], [2.53, 2.61, 8.49], [0.69, 5.83, 8.5], [3.93, 5.73, 10.53], [5.73, 2.51, 10.53], [0.03, 6.42, 11.12], [3.18, 3.2, 11.12], [2.53, 0.69, 11.85], [0.69, 3.91, 11.85], [3.91, 3.91, 13.7], [5.76, 0.69, 13.7], [0.0, 3.22, 14.38], [3.22, 0.0, 14.38], [2.53, 2.53, 15.07], [0.69, 5.76, 15.07], [3.91, 5.76, 16.92], [5.76, 2.53, 16.92], [0.0, 0.0, 17.6], [3.22, 3.22, 17.6], [2.53, 0.69, 18.29], [0.69, 3.91, 18.29], [3.91, 3.93, 20.12], [5.75, 0.7, 20.13], [6.42, 3.22, 20.85], [3.25, 6.44, 20.87], [2.54, 2.55, 21.49], [0.69, 5.76, 21.48], [3.9, 5.82, 23.51], [5.71, 2.61, 23.46], [6.42, 0.08, 23.9], [3.18, 3.31, 23.96], [2.35, 0.92, 24.64], [0.75, 4.05, 24.7], [2.91, 2.94, 37.34], [4.85, 2.29, 37.59], [3.56, 4.86, 35.54], [2.92, 2.93, 35.42], [2.91, 2.94, 33.38], [3.56, 4.87, 33.38], [3.58, 4.79, 31.41], [2.92, 2.89, 31.29], [2.84, 2.83, 29.09], [3.59, 4.81, 29.3], [3.57, 4.92, 27.38], [2.94, 2.97, 27.08], [4.2, 0.36, 37.34], [6.14, 6.16, 37.59], [4.85, 2.29, 35.54], [4.2, 0.36, 35.42], [4.2, 0.36, 33.38], [4.85, 2.29, 33.38], [4.82, 2.31, 31.39], [4.17, 0.34, 31.3], [4.11, 0.33, 29.17], [4.79, 2.28, 29.28], [4.88, 2.25, 27.36], [4.26, 0.35, 27.05], [0.34, 1.65, 37.34], [2.27, 1.0, 37.59], [0.98, 3.57, 35.54], [0.34, 1.64, 35.42], [0.34, 1.65, 33.38], [0.98, 3.58, 33.38], [1.09, 3.6, 31.43], [0.31, 1.7, 31.28], [0.29, 1.77, 29.12], [1.03, 3.63, 29.3], [0.88, 3.48, 27.27], [0.36, 1.59, 27.05], [1.63, 5.51, 37.34], [3.56, 4.87, 37.59], [2.27, 1.0, 35.54], [1.63, 5.51, 35.42], [1.63, 5.51, 33.38], [2.27, 1.0, 33.38], [2.17, 0.96, 31.43], [1.63, 5.51, 31.32], [1.71, 5.56, 29.17], [2.2, 1.0, 29.28], [2.42, 0.97, 27.24], [1.62, 5.5, 27.18], [5.49, 4.22, 37.34], [0.99, 3.58, 37.59], [6.14, 6.15, 35.54], [5.49, 4.22, 35.42], [5.49, 4.22, 33.38], [6.13, 6.16, 33.38], [6.14, 6.23, 31.4], [5.53, 4.25, 31.33], [5.58, 4.17, 29.23], [6.12, 6.19, 29.27], [6.11, 6.19, 27.38], [5.46, 4.22, 27.18]], "largest_force_eV_per_A": 0.078}, "run_times": ["structure search with the learned potential PET-MAD and D3 (96 atoms): 202 s on 16 vCPUs (AMD EPYC).", "r²SCAN+rVV10 potentials and edges of a bulk crystal in our DFT code (12 atoms): 12 s on 16 vCPUs (Intel Xeon).", "HSE06 band edges of a bulk crystal in our DFT code (12 atoms): 14 s on 16 vCPUs (AMD EPYC).", "r²SCAN+rVV10 relaxation of a slab in our DFT code, 3 runs (36 to 96 atoms): 47 to 3,009 s each on 16 vCPUs (Intel Xeon).", "r²SCAN+rVV10 single point of a slab in our DFT code, 3 runs (36 to 96 atoms): 59 to 247 s each on 16 vCPUs (AMD EPYC, Intel Xeon)."]}